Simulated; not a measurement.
{"formula": "La3PdIn11", "space_group": "P4/mmm", "property": "Bader charges", "method": {"name": "r²SCAN, with Bader's analysis of the density", "program": "our DFT code", "known_error": "In our tests on over 100 crystals, our DFT code's and VASP's mean charges of an element differed by 0.01 e in the median, and by about 0.3 e at most, in perchlorates, where our DFT code's match a calculation with all the electrons."}, "notes": ["Sites are numbered by element in the order of the structure's list, and are given only where an element's atoms differ by 0.05 e or more.", "A Bader charge is not an oxidation state: in a salt it's usually smaller, and in an alloy it also counts how the atoms share the space.", "Our own script averages the atoms' charges, and gives any maximum of the density on a bond between two like atoms of a non-metal or metalloid to those atoms.", "Electrons between the atoms, as in an electride, count as an atom's unless the density has a maximum there."], "values": {"mean_charges_e": {"La": 1.23, "Pd": -0.88, "In": -0.26}, "charges_of_unlike_sites_e": {"In1": -0.42, "In2": -0.4, "In3": -0.41, "In4": 0.01}, "mean_basin_volumes_Å3": {"La": 23.6, "Pd": 21.9, "In": 27.0}}, "structure": {"cell": {"a": 4.767, "c": 17.118}, "sites": [["La", "1a", 0, 0, 0], ["La", "2g", 0, 0, 0.2774], ["Pd", "1b", 0, 0, 0.5], ["In", "1c", 0.5, 0.5, 0], ["In", "2h", 0.5, 0.5, 0.2797], ["In", "4i", 0, 0.5, 0.1381], ["In", "4i", 0, 0.5, 0.4128]], "relaxed_in": "r²SCAN", "starting_structure": "a guess, made by putting other elements into another crystal's structure, and relaxing or resizing it with learned potentials"}, "ground_state": {"method": "r²SCAN", "program": "our DFT code", "energy_above_hull_meV_per_atom": 1, "magnetic_order": "none"}, "run_times": {"this_property": ["Our DFT code, r²SCAN single point with Bader charges (15 atoms, 256 k-points): 45 s on 4 vCPUs (AMD EPYC)."]}}